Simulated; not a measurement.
{"property": "energy of slip along a plane", "host": "Cu3Au", "host_structure": "L1₂", "slip": "slip by 1/6[1 1 -2] on (1 1 1)", "condition": "+2% of biaxial strain", "series": ["The slip by 1/6[1 1 -2] on (1 1 1) in L1₂ Cu3Au, by biaxial strain"], "definition": "It's the generalised stacking-fault energy: the excess over the perfect crystal, for each unit of area, as the crystal above a plane slips on that below. Its highest value is the unstable fault energy, and isn't a dislocation's Peierls barrier. On the straight path the atoms and the cell relax only along the normal. No atom relaxes along the vector, and the plane keeps its smallest cell, so a lower route may exist. Where the plane has unlike gaps between its layers of atoms, the curve is for one of them, which the structure shows. The strain lies in the fault's plane, and the crystal is free along the normal.", "method": "r²SCAN, with plane waves and PAW, in a leaning periodic cell of 40 atoms with no vacuum, and one slip plane in its 21 Å. The learned potential PET-MAD mapped 77 shifts, up to 0.5 Å to either side of the straight path, in the unstrained neutral crystal. It found no route over 4% lower, and r²SCAN's top fell by under 2% when it was shaken and freed sideways. The plane waves faded out smoothly about a cutoff of 450 eV, with Gaussian smearing of 0.2 eV, and energies are taken to zero width. It was relaxed on 6×6×2 k-points, and its energy is on 11×11×2. The DFT code's search for lower electronic states ran on each final structure, on the coarser mesh, and included magnetic ones. PBEsol, RPBE and LDA repeated the highest points and the end as single points on r²SCAN's structures, at 360, 360 and 360 eV. The structures were scaled by 0.994 for PBEsol, 1.024 for RPBE and 0.983 for LDA, which brings the pure host to that functional's own volume. There is no spin–orbit coupling, and no vibration or temperature. Neighbours are listed out to 3.22 Å, or to 1.22 times the nearest one's distance if that is more.", "known_errors": "The energy of slip hasn't been checked against measurements. Cells half as long again moved six curves' tops by 0.3% on average. A search on a wider grid, with about four times the points, found no lower unbroken path for any of 20 curves drawn at random. The effect of strain or of carriers hasn't been checked against measurements.", "geometry_r2SCAN": {"vector_in_the_printed_cells_ang": [-1.346, -0.777, 0.0], "its_length_ang": 1.555, "gap_between_the_atomic_planes_ang": 2.12}, "straight_path": {"highest_energy_mJ_per_m2": {"r2SCAN": 221, "PBEsol": 228, "RPBE": 175, "LDA": 246}, "agreement": "The methods agree on the sign. They span 71, or 33% of their mean size.", "its_share_of_the_vector": 0.6, "steepest_slope_r2SCAN_GPa": 3.67, "curve_r2SCAN": {"share_of_the_vector": [0.1, 0.2, 0.3, 0.4, 0.5, 0.6, 0.7, 0.8, 0.9, 1.0], "energy_mJ_per_m2": [23.4, 72.7, 129, 177, 209, 221, 215, 199, 184, 189], "restoring_stress_GPa": [2.53, 3.6, 3.48, 2.62, 1.41, 0.18, -0.78, -1.14, -0.5, 1.42], "expansion_along_the_normal_ang": [0.0, 0.02, 0.04, 0.05, 0.06, 0.06, 0.06, 0.05, 0.04, 0.04], "shortest_distance_across_the_plane_ang": ["Cu–Cu 2.59", "Cu–Cu 2.56", "Cu–Cu 2.55", "Cu–Cu 2.55", "Cu–Cu 2.55", "Cu–Cu 2.55", "Cu–Cu 2.55", "Cu–Cu 2.56", "Cu–Cu 2.57", "Cu–Cu 2.58"]}, "at_the_highest_point_r2SCAN": {"on_the_coarser_mesh_mJ_per_m2": 280, "nearest_inequivalent_atoms": [{"element": "Cu", "height_ang": 1.02, "neighbours_ang": "2 Cu at 2.550, 2 Cu at 2.670, 1 Au at 2.679, 2 Au at 2.694, 4 Cu at 2.694, 1 Cu at 3.008", "bader_charge_e": 0.15}, {"element": "Au", "height_ang": 1.07, "neighbours_ang": "2 Cu at 2.594, 2 Cu at 2.628, 1 Cu at 2.638, 6 Cu at 2.693, 1 Au at 3.080", "bader_charge_e": -0.55}, {"element": "Cu", "height_ang": 1.11, "neighbours_ang": "1 Cu at 2.550, 1 Au at 2.594, 1 Cu at 2.602, 1 Au at 2.611, 1 Cu at 2.612, 2 Au at 2.693, 4 Cu at 2.694, 1 Cu at 3.126", "bader_charge_e": 0.19}, {"element": "Cu", "height_ang": 3.19, "neighbours_ang": "1 Cu at 2.602, 2 Au at 2.630, 2 Cu at 2.632, 1 Cu at 2.670, 2 Au at 2.693, 4 Cu at 2.693", "bader_charge_e": 0.2}, {"element": "Cu", "height_ang": 3.2, "neighbours_ang": "2 Cu at 2.612, 1 Au at 2.622, 2 Cu at 2.623, 1 Au at 2.638, 2 Au at 2.693, 4 Cu at 2.693", "bader_charge_e": 0.19}, {"element": "Au", "height_ang": 3.2, "neighbours_ang": "2 Cu at 2.611, 3 Cu at 2.624, 1 Cu at 2.679, 6 Cu at 2.693", "bader_charge_e": -0.57}], "cell_ang": [[5.386, 0.0, 0.0], [2.693, 4.665, 0.0], [1.885, 1.088, 21.259]], "atoms_ang": ["Cu 4.040 3.887 1.028", "Cu 5.386 1.555 1.028", "Cu 6.733 3.887 1.028", "Au 2.693 1.555 1.028", "Cu 4.040 0.777 3.147", "Cu 2.693 3.110 3.147", "Cu 1.347 0.777 3.147", "Au 5.386 3.110 3.146", "Cu 6.733 2.332 5.264", "Cu 5.386 4.665 5.264", "Cu 4.040 2.332 5.266", "Au 8.079 4.665 5.266", "Cu 4.040 3.887 7.389", "Cu 5.386 1.555 7.389", "Cu 6.733 3.887 7.377", "Au 2.693 1.555 7.378", "Cu 4.040 0.777 9.476", "Cu 2.693 3.110 9.476", "Cu 1.347 0.777 9.560", "Au 5.386 3.110 9.508", "Cu 5.925 1.866 11.720", "Cu 4.578 4.198 11.720", "Cu 3.232 1.866 11.635", "Au 7.271 4.198 11.687", "Cu 3.232 3.421 13.807", "Cu 4.578 1.088 13.807", "Cu 5.925 3.421 13.818", "Au 1.885 1.088 13.817", "Cu 5.925 4.976 15.931", "Cu 7.271 2.643 15.931", "Cu 8.618 4.976 15.929", "Au 4.578 2.643 15.929", "Cu 5.925 1.866 18.049", "Cu 4.578 4.198 18.049", "Cu 3.232 1.866 18.048", "Au 7.271 4.198 18.049", "Cu 3.232 3.421 20.167", "Cu 4.578 1.088 20.167", "Cu 5.925 3.421 20.168", "Au 1.885 1.088 20.168"]}}, "straight_path's_end": "It still bears a restoring stress of +1.4 GPa in r²SCAN, so it isn't at a minimum, and its energy would fall if it relaxed along the vector.", "energy_at_the_straight_path's_end_mJ_per_m2": {"r2SCAN": 189, "PBEsol": 186, "RPBE": 139, "LDA": 208}, "perfect_crystal_r2SCAN": {"space_group": "Pm-3m (221)", "unstrained_cell_to_which_the_indices_refer": {"a_ang": 3.734, "b_ang": 3.734, "c_ang": 3.734, "alpha": 90.0, "beta": 90.0, "gamma": 90.0}, "bulk_modulus_at_fixed_shape_and_sites_GPa": 161, "stress_xx_yy_zz_GPa_tension_positive": [4.8, 4.8, 0.0], "atoms": [{"element": "Cu", "neighbours_ang": "2 Au at 2.629, 4 Cu at 2.629, 2 Au at 2.693, 4 Cu at 2.693", "bader_charge_e": 0.19}, {"element": "Au", "neighbours_ang": "6 Cu at 2.629, 6 Cu at 2.693", "bader_charge_e": -0.57}]}, "run_times": ["r²SCAN relaxation of the perfect crystal, in the DFT code (4 atoms): 24 s on 8 vCPUs (AMD EPYC).", "a search of paths of slip on the learned potential PET-MAD (24 atoms): 32 s on 16 vCPUs (AMD EPYC).", "r²SCAN single points of the perfect crystal, in the DFT code (40 atoms): 869 s on 8 vCPUs (Intel Xeon).", "r²SCAN relaxations and single points along a slip, in the DFT code, 11 runs (40 atoms): 315 to 987 s each on 16 vCPUs (Intel Xeon 6975P-C, Intel Xeon Platinum 8488C).", "PBEsol search for the perfect crystal's volume, in the DFT code (4 atoms): 5 s on 8 vCPUs (AMD EPYC).", "PBEsol single points on r²SCAN's structures, in the DFT code (40 atoms): 335 s on 16 vCPUs (Intel Xeon 6975P-C).", "RPBE search for the perfect crystal's volume, in the DFT code (4 atoms): 9 s on 8 vCPUs (AMD EPYC).", "RPBE single points on r²SCAN's structures, in the DFT code (40 atoms): 313 s on 16 vCPUs (Intel Xeon 6975P-C).", "LDA search for the perfect crystal's volume, in the DFT code (4 atoms): 6 s on 8 vCPUs (AMD EPYC).", "LDA single points on r²SCAN's structures, in the DFT code (40 atoms): 368 s on 16 vCPUs (Intel Xeon 6975P-C)."]}